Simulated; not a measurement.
{"material": "Fd-3m TiW(111) [bcc (111)] on P-3m1 ZrSe₂(0001)", "family": "metals on semiconductors and insulators", "design": {"substrate": "ZrSe2", "film": "TiW", "fit": 1}, "method": "One abrupt interface between two stoichiometric slabs in vacuum, at 0 K, with the film strained to the substrate. Indices are on the axes of each space group's standard setting. Each crystal was relaxed beforehand in r²SCAN+rVV10 in VASP. The learned potential PET-MAD ranked its faces and endings, and with D3 chose the arrangement, and but for magnetic metals and some other magnets set the film's thinning and inner displacements and each slab's far face, which DFT holds as they are. r²SCAN+rVV10 in our DFT code (PAW, 480 eV, dipole correction) relaxed up to 6 Å on each side of the interface, and the same atoms of each slab alone, for up to three pairs of endings. The values are those of the pair with the highest work of separation less the cost of its two cuts, which is the potential's less what the bare slabs gain in DFT. Band edges are those of the unstrained bulk crystals in HSE06, plus any spin–orbit shift from r²SCAN in VASP, lined up by the atoms' potentials in each slab's middle, and followed to the interface along any field there.", "check_against_measurements": {"summary": "The barriers were compared with published measurements on 249 pairs, whatever face was measured and with a pair's two barriers related by its measured gap, and were 0.45 eV off for electrons and 0.53 for holes (root mean square), with the largest misses on wide gaps. Their differences between two substrates under one metal beat predicting none, though for electrons only narrowly without the gaps of over 5 eV, but those between two metals on one substrate didn't: they were 0.44 eV off against 0.38, though 70% of those measured at 0.2 eV or more had the right sign. The works were compared with those of 62 pairs, mostly from liquid drops on ceramics or glass and then raised by 28% (the median by which the solid metals' calculated surface energies exceed their liquids' measured surface tensions), and were 0.76 J/m² too high on average, most of all on nitrides, SiC and diamond, and their differences were worse than predicting none (1.04 against 0.54 J/m²). The dipole is unchecked. Where two metals' barriers were calculated to differ by 0.65 eV or more, the measured difference was typically a third of that, so a ranking of metals is the calculation's, and may not hold in real contacts. The 25 electron barriers that were calculated at 0.6 eV or less, with 1.5 eV or more for holes, were 0.5 eV too low on average. About a fifth of the library was added after this comparison: most of its magnets, ordered alloys and semimetals, every crystal of over 24 atoms, and those with Pr, Nd or a noble gas. Eleven electron barriers with those metals, seven of them Cr's, were then 0.77 eV off, or 0.43 without Cr on BN, which was 2.2 eV too low. Three more were stopped unfinished.", "properties": {"electron barrier": {"bar": "missed, with an error in a change of substrate of 0.63 eV, against a bar of 0.40 and 1.31 for predicting no change", "least_change_taken_as_resolved": "0.65 eV"}, "hole barrier": {"bar": "missed, with an error in a change of substrate of 0.80 eV, against a bar of 0.40 and 1.71 for predicting no change", "least_change_taken_as_resolved": "0.8 eV"}}, "failed": {"a barrier's change between two metals on one substrate": "an error of 0.44 eV, against a bar of 0.40 and 0.38 for predicting no change", "work of separation": "an error in a change of 1.04 J/m², against a bar of 0.45 and 0.54 for predicting no change"}}, "known_limit": "Against measurements of liquid metals on crystals with a gap, this method's works of separation did worse than predicting no change. They are those of ideal, clean faces, and can be many times the measured ones, above all on diamond, SiC and nitrides.", "warnings": ["Under this face, TiW's ordered cell has planes with unlike shares of Ti and W, where a random alloy's are alike. So its bare levels and the values belong to this ordering and ending, and needn't be the alloy's.", "TiW is a small ordered cell, which stands for a crystal whose mixed atoms are usually disordered.", "Nothing tests how far the two crystals would react in time, or whether this interface could be grown. Other faces, endings or oxygen contents can give very different values."], "caution": "Some of these results are doubtful; see the notes after them.", "substrate": {"formula": "ZrSe2", "space_group": "P-3m1", "lattice_lengths_A": [3.796, 3.796, 6.192], "face": "(0001)", "cells_in_the_ending": 1, "outer_planes_before_relaxing": "Se, Zr at 1.6 Å", "on_the_relaxed_bare_face": "each element's outermost atom lies at a depth of 0.0 Å for Se and 1.6 Å for Zr", "hse06_gap_eV": 0.85, "r2scan_rvv10_gap_without_spin_orbit_coupling_eV": 0.6, "spin_orbit_coupling_included": true, "bare_ionisation_energy_eV": 5.94, "bare_electron_affinity_eV": 5.09}, "film": {"formula": "TiW", "space_group": "Fd-3m", "lattice_lengths_A": [6.341, 6.341, 6.341], "face": "(111)", "cells_in_the_ending": 1, "outer_planes_before_relaxing": "Ti, Ti at 0.9 Å, W at 1.8 Å, W at 2.7 Å", "on_the_relaxed_bare_face": "each element's outermost atom lies at a depth of 0.0 Å for Ti and 1.7 Å for W", "note": "The lattice lengths are the unstrained crystal's, and the bare levels the strained film's.", "bare_work_function_eV": 3.42}, "fit": "3 cells of TiW(111) on 4 of ZrSe₂(0001), with [11-2] along [11-20], in 49.9 Å² and 96 atoms; the film is strained by −2.2% and −2.2% in the plane and +2.5% along its normal", "values": {"electron_barrier_eV": 0.13, "hole_barrier_eV": 0.71, "work_of_separation_J_per_m2": 2.33, "shortest_distance_across_A": 2.56, "interface_dipole_eV": -1.81}, "standard_errors": {"work_of_separation_J_per_m2": 0.31, "electron_barrier_eV": 0.2, "hole_barrier_eV": 0.2, "interface_dipole_eV": 0.21, "shortest_distance_across_A": 0.01}, "definitions": {"electron_barrier_eV": "The substrate's conduction edge less the Fermi level.", "hole_barrier_eV": "The Fermi level less the substrate's valence edge.", "work_of_separation_J_per_m2": "The energy to part the interface into two relaxed slabs, with the film still strained.", "shortest_distance_across_A": "The shortest distance between an atom of the substrate and one of the film.", "interface_dipole_eV": "How far joining raises the film's levels against the substrate's, from where a common vacuum level puts them.", "standard_errors": "Rough allowances for tied endings, a field in a slab, charge in r²SCAN's bands or a semimetal's gap on the k-mesh. They aren't statistical, and leave out the method's own error."}, "search": ["the learned potential PET-MAD, with D3's dispersion, relaxed 30 placings of 3 pairs of endings, and has a work of separation of 2.61 J/m² for this one", "ZrSe₂ ends, before relaxing and in one cell of its face, in Se, Zr at 1.6 Å", "TiW ends, before relaxing and in one cell of its face, in Ti, Ti at 0.9 Å, W at 1.8 Å, W at 2.7 Å", "TiW's indices are on its ordered cell's axes, and its (111) is the (111) face of its parent bcc"], "other_endings": ["in the same DFT with TiW ending in Ti, W at 0.9 Å, W at 1.8 Å, Ti at 2.7 Å, which ranks 0.26 J/m² behind: electron barrier 0.14 eV, hole barrier 0.71 eV, dipole −1.95 eV and work of separation 1.71 J/m², with a bare work function of 3.29 eV for TiW and Ti–Se nearest across (its joined cell's furthest atom, of Ti, moved 0.60 Å; less sure, for charge in r²SCAN's own bands)", "in the same DFT with TiW ending in W, W at 0.9 Å, Ti at 1.8 Å, Ti at 2.7 Å, which ranks 0.76 J/m² behind: electron barrier 0.14 eV, hole barrier 0.71 eV, dipole −0.87 eV and work of separation 1.57 J/m², with a bare work function of 4.36 eV for TiW and W–Se nearest across (its joined cell's furthest atom, of W, moved 0.44 Å; less sure, for charge in r²SCAN's own bands)", "another pair of endings ties with the first, in this ranking or in the potential's alone, so its values could have come first"], "bonding": "shortest distance across 2.56 Å (Ti–Se, the film's atom first); contacts within 1.17 times their covalent radii and 0.7 Å of both atoms' shortest: Ti–Se 18.0 per nm² at 2.56–2.66 Å", "structure": {"cell_A": [[7.592, 0.0, 0.0], [-3.796, 6.575, 0.0], [0.0, 0.0, 50.4]], "symbols": "Se Zr Se Se Zr Se Se Zr Se Se Zr Se Se Zr Se Se Zr Se Se Zr Se Se Zr Se Se Zr Se Se Zr Se Se Zr Se Se Zr Se Se Zr Se Se Zr Se Se Zr Se Se Zr Se W W Ti Ti W W Ti Ti W W Ti Ti W W Ti Ti W W Ti Ti W W Ti Ti W W Ti Ti W W Ti Ti W W Ti Ti W W Ti Ti W W Ti Ti W W Ti Ti", "substrate_atoms": 48, "positions_from_the_learned_potential_A": [[1.9, 1.1, 6.69], [3.79, 6.57, 8.25], [-0.0, 2.19, 9.81], [1.9, 1.1, 12.82], [0.0, 0.0, 14.39], [-0.0, 2.19, 15.96], [1.9, 1.1, 19.02], [0.0, 0.0, 20.58], [-0.0, 2.19, 22.15], [1.95, 1.11, 25.13], [-0.02, 0.12, 26.62], [-0.06, 2.29, 28.36], [0.0, 4.38, 6.69], [5.69, 3.28, 8.25], [-1.9, 5.48, 9.81], [-0.0, 4.38, 12.82], [-1.9, 3.29, 14.39], [-1.9, 5.48, 15.96], [-0.0, 4.38, 19.02], [-1.9, 3.29, 20.58], [-1.9, 5.48, 22.15], [-0.01, 4.35, 25.13], [5.61, 3.21, 26.62], [-1.9, 5.49, 28.17], [5.7, 1.1, 6.69], [-0.0, 6.57, 8.25], [3.79, 2.19, 9.81], [5.69, 1.1, 12.82], [3.8, -0.0, 14.39], [3.8, 2.19, 15.96], [5.69, 1.1, 19.02], [3.8, -0.0, 20.58], [3.8, 2.19, 22.15], [5.7, 1.1, 25.03], [0.12, 6.55, 26.62], [3.76, 2.1, 28.36], [3.8, 4.38, 6.69], [1.89, 3.28, 8.25], [1.9, 5.48, 9.81], [3.8, 4.38, 12.82], [1.9, 3.29, 14.39], [1.9, 5.48, 15.96], [3.8, 4.38, 19.02], [1.9, 3.29, 20.58], [1.9, 5.48, 22.15], [3.77, 4.42, 25.14], [1.9, 3.29, 26.62], [2.01, 5.5, 28.37], [0.62, 5.49, 43.71], [-1.9, 5.49, 42.98], [-0.64, 3.3, 42.26], [0.62, 5.49, 41.17], [-1.91, 5.49, 40.25], [-0.64, 3.3, 39.33], [0.62, 5.49, 38.4], [-1.91, 5.49, 37.47], [-0.64, 3.3, 36.52], [0.62, 5.49, 35.59], [-1.9, 5.49, 34.69], [-0.64, 3.3, 33.7], [0.62, 5.5, 32.77], [-1.91, 5.49, 31.96], [-0.48, 3.07, 30.84], [-0.03, 5.53, 29.95], [0.62, 1.11, 43.71], [5.69, 1.11, 42.98], [3.16, 5.49, 42.26], [0.62, 1.11, 41.17], [5.69, 1.11, 40.25], [3.15, 5.49, 39.33], [0.62, 1.11, 38.4], [5.69, 1.11, 37.47], [3.16, 5.49, 36.52], [0.62, 1.11, 35.59], [5.69, 1.11, 34.67], [3.15, 5.49, 33.7], [0.62, 1.1, 32.77], [5.69, 1.1, 31.93], [2.88, 5.46, 30.85], [0.92, 0.52, 29.95], [4.42, 3.3, 43.71], [1.89, 3.3, 42.98], [3.16, 1.11, 42.26], [4.42, 3.3, 41.17], [1.89, 3.3, 40.25], [3.15, 1.11, 39.33], [4.42, 3.3, 38.4], [1.89, 3.3, 37.47], [3.16, 1.11, 36.52], [4.42, 3.3, 35.59], [1.89, 3.3, 34.68], [3.15, 1.11, 33.7], [4.43, 3.29, 32.77], [1.89, 3.29, 31.97], [3.28, 1.36, 30.84], [4.79, 3.85, 29.95]], "relaxed_positions_A": [[1.9, 1.1, 6.69], [3.79, 6.57, 8.25], [-0.0, 2.19, 9.81], [1.9, 1.1, 12.82], [0.0, 0.0, 14.39], [0.0, 2.19, 15.96], [1.9, 1.1, 19.02], [0.0, 0.0, 20.58], [0.0, 2.19, 22.15], [1.9, 1.12, 25.14], [-0.05, 0.08, 26.64], [-0.05, 2.23, 28.37], [0.0, 4.38, 6.69], [5.69, 3.28, 8.25], [-1.9, 5.48, 9.81], [0.0, 4.38, 12.82], [-1.9, 3.29, 14.39], [-1.9, 5.48, 15.96], [0.0, 4.38, 19.02], [-1.9, 3.29, 20.58], [-1.9, 5.48, 22.15], [0.0, 4.37, 25.14], [5.64, 3.22, 26.65], [-1.9, 5.49, 28.17], [5.7, 1.1, 6.69], [-0.0, 6.57, 8.25], [3.79, 2.19, 9.81], [5.69, 1.1, 12.82], [3.8, 0.0, 14.39], [3.8, 2.19, 15.96], [5.69, 1.1, 19.02], [3.8, 0.0, 20.58], [3.8, 2.19, 22.15], [5.69, 1.1, 25.03], [0.08, 6.59, 26.64], [3.78, 2.15, 28.37], [3.8, 4.38, 6.69], [1.89, 3.28, 8.25], [1.9, 5.48, 9.81], [3.8, 4.38, 12.82], [1.9, 3.29, 14.39], [1.9, 5.48, 15.96], [3.8, 4.38, 19.02], [1.9, 3.29, 20.58], [1.9, 5.48, 22.15], [3.77, 4.39, 25.14], [1.89, 3.29, 26.65], [1.94, 5.5, 28.37], [0.62, 5.49, 43.76], [-1.91, 5.49, 43.03], [-0.64, 3.3, 42.3], [0.62, 5.49, 41.22], [-1.91, 5.49, 40.3], [-0.65, 3.3, 39.38], [0.62, 5.49, 38.45], [-1.91, 5.49, 37.51], [-0.65, 3.3, 36.57], [0.62, 5.49, 35.64], [-1.91, 5.49, 34.72], [-0.64, 3.31, 33.75], [0.64, 5.5, 32.81], [-1.91, 5.49, 31.99], [-0.46, 3.04, 30.87], [-0.1, 5.52, 29.99], [0.62, 1.1, 43.76], [5.68, 1.1, 43.03], [3.15, 5.49, 42.3], [0.62, 1.11, 41.22], [5.68, 1.1, 40.3], [3.15, 5.49, 39.38], [0.62, 1.11, 38.45], [5.68, 1.11, 37.51], [3.15, 5.49, 36.57], [0.62, 1.1, 35.64], [5.68, 1.11, 34.71], [3.16, 5.49, 33.75], [0.61, 1.12, 32.81], [5.69, 1.11, 32.01], [2.85, 5.46, 30.87], [0.96, 0.46, 29.99], [4.42, 3.3, 43.76], [1.89, 3.3, 43.03], [3.15, 1.1, 42.3], [4.42, 3.3, 41.22], [1.88, 3.3, 40.3], [3.15, 1.1, 39.38], [4.42, 3.3, 38.45], [1.89, 3.3, 37.51], [3.15, 1.1, 36.57], [4.42, 3.3, 35.64], [1.89, 3.3, 34.72], [3.15, 1.1, 33.75], [4.42, 3.28, 32.81], [1.89, 3.3, 32.03], [3.29, 1.39, 30.87], [4.81, 3.91, 29.99]], "largest_force_eV_per_A": 0.036}, "notes_on_the_results": {"warnings": ["The Fermi level has reached r²SCAN's own conduction band, whose carriers hold it back, so the barriers are less sure. The edges are read just behind the relaxed atoms."]}, "run_times": ["structure search with the learned potential PET-MAD and D3 (96 atoms): 112 s on 16 vCPUs (AMD EPYC).", "r²SCAN+rVV10 potentials and edges of a bulk crystal in our DFT code (3 atoms): 6 s on 16 vCPUs (AMD EPYC).", "HSE06 band edges of a bulk crystal in our DFT code (3 atoms): 7 s on 16 vCPUs (AMD EPYC).", "r²SCAN+rVV10 relaxation of a slab in our DFT code, 7 runs (48 to 96 atoms): 65 to 2,372 s each on 16 vCPUs (Intel Xeon).", "r²SCAN+rVV10 single point of a slab in our DFT code, 3 runs (96 atoms): 285 to 442 s each on 60 vCPUs (Intel Xeon).", "r²SCAN+rVV10 single point of a slab in our DFT code, 4 runs (48 atoms): 74 to 166 s each on 16 vCPUs (Intel Xeon)."]}